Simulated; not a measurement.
{"series": "The 180° wall on (010), with the tetragonal pattern kept and the polar layers in register, moving so that each oxygen stays within its own tetrahedron of cations, in Hf₀.₅Zr₀.₅O₂ (ordered, in planes that alternate along c), a bulk crystal strained across its polar axis, by −2% in both directions, with c relaxed, as in a film, with a defect at (0.25, 0.75, 0.25) of the non-polar parent's cell, in a supercell of 264 sites", "what_changes": "the defect", "about": "These values are gathered from the members' own records, and the series may have further members that aren't given here. A pair of members is compared in the methods that have both. The methods disagree on it if two put it in opposite orders, each by more than any stated margin, and it's otherwise too close to tell if one is within that margin. Signs are counted likewise. A percentage is null where the mean size is within the margin. Agreement between methods doesn't show that they're right.", "quantities": [{"quantity": "the defect's binding energy to the wall, in eV", "methods_and_checks": ["Plane-wave PAW DFT at 0 K in the DFT code. The structures are r²SCAN+rVV10's, and the other methods are single points on those, scaled to their own lattices. No measured binding energy was found. In cells of 1.5 to 2.25 times the area, those of 54 cases in wurtzites changed on average by 7% of their mean size (one more took another form), three in PbTiO₃ by 27% and nine in HfO₂ by 23%."], "members": [{"member": "N in place of O, with a charge of −1", "r²SCAN+rVV10": 0.426, "r²SCAN": 0.43, "PBEsol": 0.436}, {"member": "a vacancy of O, neutral", "r²SCAN+rVV10": 0.14, "r²SCAN": 0.149, "PBEsol": 0.095}], "agreement": {"margin": 0.02, "all methods": {"on_each_member's_sign": {"agree": 2, "disagree": 0}, "on_each_pair's_order": {"agree": 1, "disagree": 0}}, "r²SCAN against r²SCAN+rVV10": {"on_each_member's_sign": {"agree": 2, "disagree": 0}, "on_each_pair's_order": {"agree": 1, "disagree": 0}, "mean_difference": 0.0065, "mean_absolute_difference_as_percent_of_the_mean_size": 2.3, "mean_absolute_difference_in_changes_between_members_as_percent_of_their_mean_size": 1.7}, "PBEsol against r²SCAN+rVV10": {"on_each_member's_sign": {"agree": 2, "disagree": 0}, "on_each_pair's_order": {"agree": 1, "disagree": 0}, "mean_difference": -0.0175, "mean_absolute_difference_as_percent_of_the_mean_size": 9.7, "mean_absolute_difference_in_changes_between_members_as_percent_of_their_mean_size": 19.2}}}, {"quantity": "the barrier of the step through the defect, as the mean of its two directions, less the clean wall's, in eV"}, {"quantity": "the highest climb to pass the defect, in the harder direction, less the clean wall's barrier, in eV"}]}